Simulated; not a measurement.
{"formula": "Fr3KCd2F9", "space_group": "P-3m1", "property": "Bader charges", "method": {"name": "r²SCAN, with Bader's analysis of the density", "program": "our DFT code", "known_error": "In our tests on over 100 crystals, our DFT code's and VASP's mean charges of an element differed by 0.01 e in the median, and by about 0.3 e at most, in perchlorates, where our DFT code's match a calculation with all the electrons."}, "notes": ["A Bader charge is not an oxidation state: in a salt it's usually smaller, and in an alloy it also counts how the atoms share the space.", "Our own script averages the atoms' charges, and gives any maximum of the density on a bond between two like atoms of a non-metal or metalloid to those atoms.", "Electrons between the atoms, as in an electride, count as an atom's unless the density has a maximum there.", "The values leave out spin–orbit coupling.", "The remaining notes are on the crystal's structure and ground state.", "Nearly all the compounds of Fr from which the hull is built are copies of like elements' compounds, so a missing competing phase is likelier than usual.", "Without a U, r²SCAN can turn an insulating oxide or halide with moments into a metal.", "r²SCAN can give a metal moments that are too large, or that the real one lacks, and can choose the wrong order."], "caution": "The crystal's structure or ground state is in some doubt; see the notes after the results.", "values": {"mean_charges_e": {"Fr": 0.94, "K": 0.89, "Cd": 1.56, "F": -0.76}, "mean_basin_volumes_Å3": {"Fr": 37.0, "K": 17.6, "Cd": 13.4, "F": 15.6}}, "structure": {"cell": {"a": 6.511, "c": 8.044}, "sites": [["Fr", "1a", 0, 0, 0], ["Fr", "2d", "1/3", "2/3", 0.3459], ["K", "1b", 0, 0, 0.5], ["Cd", "2d", "1/3", "2/3", 0.8494], ["F", "3e", 0.5, 0, 0], ["F", "6i", 0.179, 0.821, 0.6931]], "relaxed_in": "r²SCAN", "starting_structure": "a guess, made by putting other elements into another crystal's structure, with its cell estimated from like compounds, by learned potentials and a fit to DFT's volumes"}, "ground_state": {"method": "r²SCAN", "program": "our DFT code", "energy_above_hull_meV_per_atom": 2, "magnetic_order": "ferromagnetic", "kind_of_order_is_decided_in_this_method": false}, "notes_on_the_results": {"notes": ["The remaining notes are on the crystal's structure and ground state.", "The magnetic order is undecided, since a rougher run with opposed spins, which are slight within the atomic spheres, ended near or below parallel spins and wasn't followed up.", "The ground state's Fermi level lies about 0.2 eV below a gap of about 4.9 eV, with 1 hole between them for every 15 atoms."]}, "run_times": {"this_property": ["Our DFT code, r²SCAN single point with Bader charges (15 atoms, 384 k-points, spin-polarised): 49 s on 16 vCPUs (Intel Xeon)."]}}